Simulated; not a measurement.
{"series": "Zn in place of Mo at the dislocations of Mo", "what_changes": "the dislocation", "about": "These values are gathered from the members' own records, and the series may have further members that aren't given here. A pair of members is compared in the methods that have both. The methods disagree on it if two put it in opposite orders, each by more than any stated margin, and it's otherwise too close to tell if one is within that margin. Signs are counted likewise. A percentage is null where the mean size is within the margin. Agreement between methods doesn't show that they're right.", "quantities": [{"quantity": "the binding energy at the best place found, in eV (positive for attraction)", "methods_and_checks": ["Plane-wave PAW DFT, on periodic arrays of dislocations 1 to 4 nm apart. PBEsol relaxed the structures, or RPBE those of Fe, Co and Ni, and the other methods are single points. This kind of calculation narrowly missed its check against measurements. r²SCAN gave 9 of 13 bindings within a factor of 1.5 (median error 18%), while H in Al, N in Fe, O in Ta and Ag in Al were 36 to 70% too weak. Differences between like cases had 13 of 16 signs right, but a median error of 53%, where 50% was allowed. That covers only the hosts Al, Fe, Ni, Cu, Ag, Ta and W."], "members": [{"member": "1/2⟨111⟩ edge dislocation", "PBEsol": 0.78, "r²SCAN": 0.85, "RPBE": 0.7}, {"member": "1/2⟨111⟩ screw dislocation", "PBEsol": 0.57, "r²SCAN": 0.63, "RPBE": 0.58}, {"member": "1/2⟨111⟩ 71° mixed dislocation", "PBEsol": 0.68, "r²SCAN": 0.74, "RPBE": 0.61}, {"member": "⟨100⟩ edge dislocation", "PBEsol": 1.22, "r²SCAN": 1.28, "RPBE": 1.08}], "agreement": {"margin": 0.03, "all methods": {"on_each_member's_sign": {"agree": 4, "disagree": 0}, "on_each_pair's_order": {"agree": 5, "disagree": 0, "too_close_to_tell": 1}}, "r²SCAN against PBEsol": {"on_each_member's_sign": {"agree": 4, "disagree": 0}, "on_each_pair's_order": {"agree": 6, "disagree": 0}, "mean_difference": 0.0625, "mean_absolute_difference_as_percent_of_the_mean_size": 7.7, "mean_absolute_difference_in_changes_between_members_as_percent_of_their_mean_size": 1.5}, "RPBE against PBEsol": {"on_each_member's_sign": {"agree": 4, "disagree": 0}, "on_each_pair's_order": {"agree": 5, "disagree": 0, "too_close_to_tell": 1}, "mean_difference": -0.07, "mean_absolute_difference_as_percent_of_the_mean_size": 9.2, "mean_absolute_difference_in_changes_between_members_as_percent_of_their_mean_size": 22.4}}}]}